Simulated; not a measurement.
{"formula": "LaY2Ir7Cu2", "space_group": "R-3m", "property": "orbital make-up of the electronic states", "method": {"name": "r²SCAN, with Löwdin's projections of the states", "program": "our DFT code", "known_error": "In our tests on 61 crystals, our DFT code and VASP agreed within 0.05 eV on a centre and 1 point on a share nine times in ten, but another choice of orbitals often changes a share by 10 to 60% of itself, and typically moves a centre by 0.1 eV, or by 0.3 for an early metal's d and 0.7 for a metal's p."}, "notes": ["Our DFT code projects the states on free atoms' orbitals, made orthogonal by Löwdin's method, and our own script averages over energy, so counts and shares are approximate.", "A shell's centre is the mean energy of the middle 80% of its filled states, over all its element's atoms, and its marks are the means around their 10% and 90% points. Its count includes its share of the bonds, so a formally empty shell has one too.", "Energies are from the Fermi level, and states are counted down to −12 eV, or −17 for La 5d and Y 4d. A shell may have gaps between its marks, so its centre is a mean and needn't be a level. Weight in a distant band can pull a mark far out, and the centre too.", "Densities of states are of both spins, and are converged to about 5%, except beside narrow peaks and in dips. Those at the Fermi level are averaged over about 0.1 eV, so beside a steep edge they take in its tail.", "The rest of the states lies in shells that aren't named, such as most elements' outer s, or in no orbital, as between the atoms. Most metals' empty p shells aren't projected on, so their neighbours' counts and shares take in part of that weight.", "The d shells of La and Y are wide enough to take in part of the neighbours' states, so their weight in the filled states and at the Fermi level can be too high.", "The f shell of La is empty in the free atom, so its count is mixed in from other states, and its weight in the filled states and at the Fermi level depends much on the projection.", "These states are calculated without spin–orbit coupling, which would split Ir 5d."], "values": {"filled_shells": {"La 5d": {"electrons_per_atom": 2.3, "centre_eV": -3.05, "lower_mark_eV": -5.8, "upper_mark_eV": -0.8}, "La 4f": {"electrons_per_atom": 0.2, "centre_eV": -2.01, "lower_mark_eV": -4.6, "upper_mark_eV": -0.4}, "Y 4d": {"electrons_per_atom": 2.1, "centre_eV": -3.04, "lower_mark_eV": -5.6, "upper_mark_eV": -0.8}, "Ir 5d": {"electrons_per_atom": 8.0, "centre_eV": -3.0, "lower_mark_eV": -5.3, "upper_mark_eV": -0.7}, "Cu 3d": {"electrons_per_atom": 9.6, "centre_eV": -3.09, "lower_mark_eV": -4.5, "upper_mark_eV": -1.7}}, "states_at_the_fermi_level_per_eV_per_atom": 0.6, "mean_states_per_eV_per_atom_in_ranges_from_the_fermi_level": {"−1.5 to 0 eV": 1.0, "−0.3 to 0 eV": 0.78, "0 to 0.3 eV": 0.47, "0 to 1.5 eV": 0.57}, "shares_at_the_fermi_level_percent": {"Ir 5d": 75, "Y 4d": 6, "Cu 3d": 6, "La 5d": 4, "La 4f": 1, "the rest": 9}, "states_at_the_fermi_level_per_eV_per_atom_of_its_element": {"La 5d": 0.26, "La 4f": 0.047, "Y 4d": 0.23, "Ir 5d": 0.78, "Cu 3d": 0.2}}, "structure": {"cell": {"a": 5.33, "c": 25.268}, "sites": [["La", "3a", 0, 0, 0], ["Y", "6c", 0, 0, 0.1409], ["Ir", "3b", 0, 0, 0.5], ["Ir", "18h", 0.1641, 0.8359, 0.2507], ["Cu", "6c", 0, 0, 0.3344]], "relaxed_in": "r²SCAN", "starting_structure": "a guess, made by putting other elements into another crystal's structure, and relaxing or resizing it with learned potentials"}, "ground_state": {"method": "r²SCAN", "program": "our DFT code", "energy_above_hull_meV_per_atom": 0, "magnetic_order": "none"}, "notes_on_the_results": {"notes": ["Within 1.5 eV of the Fermi level the density of states, per eV and atom and averaged over about 0.1 eV, is highest (1.21) at −0.80 eV. Within 1.5 eV of the Fermi level it is lowest (0.27) at the upper end of that range."]}, "run_times": {"this_property": ["Our DFT code, r²SCAN single point with density of states (12 atoms, 8×8×8 k-mesh, 15×15×15 k-mesh for the density of states): 54 s on 16 vCPUs (AMD EPYC)."]}}